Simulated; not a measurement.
{"formula": "Fr4NaBr5", "space_group": "I4", "property": "orbital make-up of the electronic states", "method": {"name": "r²SCAN+rVV10, with Löwdin's projections of the states", "program": "our DFT code", "known_error": "In our tests on 61 crystals, our DFT code and VASP agreed within 0.05 eV on a centre and 1 point on a share nine times in ten, but another choice of orbitals often changes a share by 10 to 60% of itself, and typically moves a centre by 0.1 eV, or by 0.3 for an early metal's d and 0.7 for a metal's p."}, "notes": ["Our DFT code projects the states on free atoms' orbitals, made orthogonal by Löwdin's method, and our own script averages over energy, so counts and shares are approximate.", "A shell's centre is the mean energy of the middle 80% of its filled states, over all its element's atoms, and its marks are the means around their 10% and 90% points. Its count includes its share of the bonds, so a formally empty shell has one too.", "Energies are from the valence-band top, and states are counted down to −17 eV. A shell may have gaps between its marks, so its centre is a mean and needn't be a level. Weight in a distant band can pull a mark far out, and the centre too.", "The shares of the highest filled and the lowest empty state are means over any states that are degenerate with them. Those within 0.3 eV can differ, since a flatter band nearby can outweigh that state.", "These states are calculated without spin–orbit coupling, which would split Br 4p.", "The remaining notes are on the crystal's structure and ground state.", "Nearly all the compounds of Fr from which the hull is built are copies of like elements' compounds, so a missing competing phase is likelier than usual.", "The gap of a halide in r²SCAN+rVV10 is typically 25 to 35% too narrow, by our tests.", "With spin–orbit coupling a gap in r²SCAN+rVV10 is usually too narrow, so it needn't be nearer the real one than the gap without."], "caution": "Some of these results are doubtful; see the notes after them.", "values": {"filled_shells": {"Br 4p": {"electrons_per_atom": 5.8, "centre_eV": -0.41, "lower_mark_eV": -0.9, "upper_mark_eV": -0.1}}, "shares_within_0.3_eV_of_the_valence_band_top_percent": {"Br 4p": 95, "the rest": 5}, "shares_within_0.3_eV_of_the_conduction_band_bottom_percent": {"Br 4p": 2, "the rest": 98}, "shares_of_the_highest_filled_state_percent": {"Br 4p": 95, "the rest": 5}, "shares_of_the_lowest_empty_state_percent": {"the rest": 100}}, "structure": {"cell": {"a": 11.104, "c": 7.248}, "sites": [["Fr", "8c", 0.085, 0.3044, 0], ["Na", "2a", 0, 0, 0.4596], ["Br", "2a", 0, 0, 0.0581], ["Br", "8c", 0.0928, 0.2586, 0.502]], "relaxed_in": "r²SCAN+rVV10", "starting_structure": "a guess, made by putting other elements into another crystal's structure, with its cell estimated from like compounds, by learned potentials and a fit to DFT's volumes"}, "ground_state": {"method": "r²SCAN+rVV10", "program": "our DFT code", "energy_above_hull_meV_per_atom": 84, "magnetic_order": "none"}, "notes_on_the_results": {"notes": ["The rest of the states lies in shells that aren't named, such as most elements' outer s, or in no orbital, as between the atoms. At the conduction-band bottom it is so large that the named shells are a poor description. Most metals' empty p shells aren't projected on, so their neighbours' counts and shares take in part of that weight."]}, "run_times": {"this_property": ["Our DFT code, r²SCAN+rVV10 single point with density of states (10 atoms, 4×4×4 k-mesh, 9×9×9 k-mesh for the density of states): 34 s on 16 vCPUs (AMD EPYC)."]}}